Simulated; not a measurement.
{"material": "Pmn2₁ Te₂SO₇(010) on R-3c AlF₃(10-11)", "family": "junctions of semiconductors and insulators", "design": {"substrate": "AlF3", "film": "Te2SO7", "fit": 1}, "method": "One abrupt interface between two stoichiometric slabs in vacuum, at 0 K, with the film strained to the substrate. Each crystal was relaxed beforehand in r²SCAN+rVV10 in VASP. The learned potential PET-MAD ranked its faces and endings, and with D3 chose the arrangement, and but for a ferromagnet set the film's thinning and inner displacements and each slab's far face, which DFT holds as they are. r²SCAN+rVV10 in our DFT code (PAW, 480 eV, dipole correction) relaxed up to 6 Å on each side of the interface, and the same atoms of each slab alone, for up to three pairs of endings. The values are those of the pair with the highest work of separation less what its two cuts cost in the potential. Band edges are those of the unstrained bulk crystals in HSE06, plus any spin–orbit shift from r²SCAN in VASP, lined up by the atoms' potentials in each slab's middle, and followed to the interface along any field there.", "check_against_measurements": {"summary": "The valence offsets were compared with published measurements on 103 pairs, whatever face was measured, and the conduction offsets on 40, many of them derived from measured gaps. They were 0.91 and 0.93 eV off (root mean square). Half of the valence offsets were within 0.38 eV, but 19 missed by over 1 eV, and the worst by 3.9 eV. Sorted afterwards, those with a face that is said to be made neutral by a partly filled plane, or with a warning of a field, did no better than predicting no change, and those with a gap of over 6 eV were about 1.2 eV off. The work and the dipole are unchecked. About a fifth of the library was added after this comparison: most of its magnets, ordered alloys and semimetals, every crystal of over 24 atoms, and those with Pr, Nd or a noble gas.", "properties": {"valence offset": {"bar": "missed, with a mean error in a change of 0.92 eV, against a bar of 0.35 and 1.76 for predicting no change", "least_change_taken_as_resolved": "0.95 eV"}, "conduction offset": {"bar": "missed, with a mean error in a change of 0.70 eV, against a bar of 0.35 and 1.42 for predicting no change", "least_change_taken_as_resolved": "0.95 eV"}}}, "known_limit": "Our DFT code often warns that a k-mesh, which is shifted off Γ, lacks the crystal's symmetry. For 107 bulk crystals with that warning, the HSE06 gaps were within 0.1 eV of VASP's. Its effect on the slabs is untested.", "warnings": ["AlF₃'s bare levels, and so the dipole, are those of its partly filled plane, and may be far from a real surface's.", "Nothing tests whether the two crystals would react, or whether this interface could be grown. Other faces, endings or oxygen contents can give very different values."], "caution": "Some of these results are doubtful; see the notes after them.", "substrate": {"formula": "AlF3", "space_group": "R-3c", "lattice_lengths_A": [4.795, 4.795, 12.48], "face": "(10-11)", "cells_in_the_ending": 2, "outer_planes_before_relaxing": "F, F₂ at 0.4 Å, Al₂ at 1.0 Å, F₂ at 1.6 Å", "hse06_gap_eV": 10.75, "spin_orbit_coupling_included": false, "bare_ionisation_energy_eV": 14.04, "bare_electron_affinity_eV": 3.3}, "film": {"formula": "Te2SO7", "space_group": "Pmn2_1", "lattice_lengths_A": [8.824, 6.931, 4.598], "face": "(010)", "cells_in_the_ending": 1, "outer_planes_before_relaxing": "O, SO₂ at 1.5 Å, O at 2.4 Å", "hse06_gap_eV": 4.83, "spin_orbit_coupling_included": true, "bare_ionisation_energy_eV": 9.05, "bare_electron_affinity_eV": 4.23}, "fit": "2 cells of Te₂SO₇(010) on 4 of AlF₃(10-11), with [001] along [1-210], in 84.1 Å² and 280 atoms; the film is strained by +4.3% and −0.6% in the plane and −1.0% along its normal", "values": {"valence_offset_eV": 2.88, "conduction_offset_eV": -3.04, "work_of_separation_J_per_m2": 0.52, "shortest_distance_across_A": 1.88, "interface_dipole_eV": -2.11, "alignment": "straddling (type I), with the lower conduction edge in Te₂SO₇ and the higher valence edge in Te₂SO₇"}, "standard_errors": {}, "definitions": {"valence_offset_eV": "The film's valence edge less the substrate's.", "conduction_offset_eV": "The film's conduction edge less the substrate's.", "work_of_separation_J_per_m2": "The energy to part the interface into two relaxed slabs, with the film still strained.", "shortest_distance_across_A": "The shortest distance between an atom of the substrate and one of the film.", "interface_dipole_eV": "How far joining raises the film's levels against the substrate's, from where a common vacuum level puts them."}, "search": ["the learned potential PET-MAD, with D3's dispersion, relaxed 32 placings, and has a work of separation of 0.48 J/m² for this one", "AlF₃(10-11) is made neutral by a partly filled outer plane, and ends, before relaxing and in 2 cells of its face, in F, F₂ at 0.4 Å, Al₂ at 1.0 Å, F₂ at 1.6 Å", "Te₂SO₇ ends, before relaxing and in one cell of its face, in O, SO₂ at 1.5 Å, O at 2.4 Å"], "other_endings": [], "bonding": "shortest distance across 1.88 Å (O–Al, the film's atom first); contacts within 1.17 times their covalent radii and 0.7 Å of both atoms' shortest: O–Al 2.4 per nm² at 1.88–1.93 Å", "structure": {"cell_A": [[-9.59, 0.0, 0.0], [4.795, -8.768, 0.0], [0.0, 0.0, 57.6]], "symbols": "F F F Al Al F F F F F F Al Al F F F F F F Al Al F F F F F F Al Al F F F F F F Al Al F F F F F F Al Al F F F F F F Al Al F F F F F F Al Al F F F F F F Al Al F F F F F F Al Al F F F F F F Al Al F F F F F F Al Al F F F F F F Al Al F F F F F F Al Al F F F F F F Al Al F F F F F F Al Al F F F F F F Al Al F F F F F F Al Al F F F F F F Al Al F F F F F F Al Al F F F O S O O O Te Te O O O O O O Te Te O O O O S S O O O O Te Te O O O O O O Te Te O O O O S S O O O O Te Te O O O O O O Te Te O O O S O O S O O O Te Te O O O O O O Te Te O O O O S S O O O O Te Te O O O O O O Te Te O O O O S S O O O O Te Te O O O O O O Te Te O O O S O", "substrate_atoms": 160, "positions_from_the_learned_potential_A": [[4.54, -8.57, 7.21], [0.14, -3.13, 8.49], [-2.34, -3.41, 7.3], [4.35, -7.99, 8.72], [-1.7, -3.61, 8.78], [-5.97, -4.31, 9.3], [-0.98, -5.08, 9.33], [-4.67, -6.45, 9.3], [-1.74, -2.35, 9.94], [1.38, -4.39, 10.2], [-3.34, -4.29, 9.74], [0.01, -5.33, 10.84], [-4.83, -5.07, 10.47], [-1.38, -6.22, 11.36], [-8.62, -1.73, 11.26], [-5.25, -3.81, 11.66], [-0.52, -3.84, 11.69], [-3.79, -5.88, 11.81], [-1.45, -1.5, 12.21], [-2.43, -6.78, 12.66], [0.03, -2.39, 12.67], [-3.35, -3.3, 13.26], [1.44, -3.3, 13.26], [-1.91, -5.36, 13.66], [0.48, -0.97, 13.66], [-3.35, -7.42, 14.06], [-0.96, -3.03, 14.06], [-4.8, -8.32, 14.64], [-2.4, -3.93, 14.64], [0.96, -4.83, 15.23], [-3.84, -4.83, 15.23], [-2.88, -2.51, 15.63], [-5.28, -6.89, 15.63], [-1.44, -4.57, 16.03], [-6.24, -4.57, 16.03], [-0.0, -5.47, 16.61], [-4.8, -5.47, 16.61], [-0.96, -1.99, 17.2], [-3.35, -6.37, 17.2], [0.48, -4.05, 17.6], [-4.31, -4.05, 17.6], [-0.96, -6.11, 18.0], [-5.75, -6.11, 18.0], [-2.4, -7.01, 18.58], [-0.0, -2.62, 18.58], [-3.84, -7.91, 19.17], [-1.44, -3.52, 19.17], [-0.48, -1.2, 19.57], [-2.88, -5.58, 19.57], [0.96, -3.26, 19.97], [-3.84, -3.26, 19.97], [-4.8, -8.54, 20.55], [-2.4, -4.16, 20.55], [-5.75, -5.06, 21.14], [-0.96, -5.06, 21.14], [-4.31, -7.12, 21.54], [-1.91, -2.74, 21.54], [1.43, -4.79, 21.94], [-3.35, -4.8, 21.93], [-0.01, -5.7, 22.55], [-4.8, -5.7, 22.51], [-1.42, -6.64, 23.19], [0.95, -2.17, 23.09], [-5.29, -4.27, 23.48], [-0.48, -4.27, 23.53], [-3.87, -6.33, 23.9], [-1.42, -1.95, 23.92], [-2.47, -7.22, 24.57], [0.04, -2.82, 24.51], [-3.4, -3.8, 25.15], [1.49, -3.65, 25.03], [-2.02, -5.74, 25.46], [0.52, -1.41, 25.52], [-3.46, -7.78, 25.93], [-0.9, -3.42, 25.92], [2.25, -4.43, 26.51], [-2.29, -4.28, 26.48], [-1.56, -0.66, 27.06], [-3.04, -3.31, 27.61], [-8.84, -0.1, 28.07], [2.14, -4.18, 7.21], [2.53, -7.51, 8.49], [0.05, -7.8, 7.3], [1.95, -3.61, 8.72], [0.7, -8.0, 8.78], [-3.57, -8.7, 9.3], [-3.38, -0.69, 9.33], [-7.07, -2.06, 9.3], [0.66, -6.74, 9.94], [-1.02, -0.01, 10.2], [-0.94, -8.67, 9.74], [-2.39, -0.95, 10.84], [-7.22, -0.69, 10.47], [-3.78, -1.84, 11.36], [-6.23, -6.11, 11.26], [-2.86, -8.2, 11.66], [1.88, -8.23, 11.69], [-6.19, -1.5, 11.81], [0.95, -5.88, 12.21], [-4.83, -2.39, 12.66], [2.43, -6.78, 12.67], [-0.96, -7.68, 13.26], [3.84, -7.68, 13.26], [-4.31, -0.97, 13.66], [2.88, -5.36, 13.66], [-5.75, -3.03, 14.06], [1.44, -7.42, 14.06], [-7.19, -3.93, 14.64], [-0.0, -8.32, 14.64], [-1.44, -0.45, 15.23], [-6.24, -0.45, 15.23], [-0.48, -6.89, 15.63], [-7.68, -2.51, 15.63], [-3.84, -0.19, 16.03], [-8.63, -0.19, 16.03], [-2.4, -1.09, 16.61], [-7.19, -1.09, 16.61], [1.44, -6.37, 17.2], [-5.75, -1.99, 17.2], [2.88, -8.43, 17.6], [-1.91, -8.43, 17.6], [-3.35, -1.72, 18.0], [-8.15, -1.72, 18.0], [-4.8, -2.62, 18.58], [2.4, -7.01, 18.58], [-6.24, -3.52, 19.17], [0.96, -7.91, 19.17], [1.91, -5.58, 19.57], [-5.28, -1.2, 19.57], [3.35, -7.64, 19.97], [-1.44, -7.64, 19.97], [-7.19, -4.16, 20.55], [-0.0, -8.54, 20.55], [-8.15, -0.68, 21.14], [-3.35, -0.68, 21.14], [-6.71, -2.74, 21.54], [0.48, -7.12, 21.54], [-0.96, -0.41, 21.94], [-5.75, -0.41, 21.94], [-2.4, -1.31, 22.55], [-7.18, -1.31, 22.53], [-3.83, -2.22, 23.18], [3.36, -6.64, 23.03], [-2.84, -8.66, 23.57], [1.93, -8.66, 23.57], [-6.22, -1.93, 23.92], [0.96, -6.37, 23.89], [-4.85, -2.91, 24.55], [2.46, -7.17, 24.48], [-1.04, -8.1, 25.41], [3.89, -8.01, 25.15], [-4.33, -1.47, 25.56], [2.9, -5.69, 25.3], [-5.8, -3.5, 25.91], [1.51, -7.78, 25.91], [-0.05, -0.1, 26.57], [0.23, -8.77, 26.4], [0.86, -5.4, 26.78], [-4.81, -0.2, 28.0], [-7.6, -3.23, 27.71], [-8.9, -0.96, 50.39], [-3.48, -0.96, 49.12], [-2.6, -2.18, 48.94], [2.19, -8.51, 48.93], [0.34, -0.97, 47.97], [-1.34, -2.7, 47.22], [3.46, -8.0, 47.21], [-2.97, -3.44, 46.57], [1.82, -7.26, 46.56], [-1.86, -0.97, 46.54], [0.53, -5.35, 45.28], [-0.59, -2.93, 45.36], [4.2, -7.78, 45.34], [-3.73, -3.58, 44.72], [1.07, -7.12, 44.7], [-8.66, -0.96, 43.72], [-2.05, -5.35, 43.63], [-0.11, -4.13, 42.83], [-4.91, -6.56, 42.82], [-0.97, -5.34, 42.64], [-3.36, -0.97, 42.35], [-2.52, -2.19, 42.16], [2.27, -8.51, 42.17], [0.35, -0.97, 41.36], [-1.47, -5.35, 41.26], [-1.32, -2.73, 40.3], [3.47, -7.97, 40.3], [-3.02, -3.29, 39.69], [1.77, -7.41, 39.68], [-1.75, -0.97, 39.69], [0.65, -5.35, 38.44], [-0.63, -3.02, 38.45], [4.17, -7.68, 38.45], [-3.72, -3.58, 37.83], [1.07, -7.12, 37.83], [-8.66, -0.96, 36.86], [-2.05, -5.35, 36.77], [-0.11, -4.13, 35.97], [-4.91, -6.56, 35.96], [-0.97, -5.34, 35.78], [-3.36, -0.97, 35.5], [-2.52, -2.19, 35.3], [2.27, -8.51, 35.31], [0.35, -0.97, 34.5], [-1.47, -5.34, 34.4], [-1.3, -2.72, 33.41], [3.46, -7.94, 33.46], [-2.94, -3.39, 32.76], [1.77, -7.3, 32.83], [-1.85, -0.95, 32.87], [0.58, -5.32, 31.54], [-0.54, -2.84, 31.55], [4.18, -7.77, 31.59], [-3.7, -3.6, 30.91], [1.05, -7.1, 30.97], [-2.07, -5.37, 30.17], [-0.3, -4.1, 29.16], [-4.91, -6.54, 29.24], [-1.06, -5.36, 29.08], [-1.74, -5.48, 27.79], [-4.1, -0.96, 50.39], [-8.27, -0.96, 49.12], [-7.39, -2.18, 48.94], [-2.6, -8.51, 48.93], [-4.46, -0.97, 47.97], [-6.13, -2.7, 47.22], [-1.34, -8.0, 47.21], [1.82, -3.44, 46.57], [-2.97, -7.26, 46.56], [-6.66, -0.97, 46.54], [-4.26, -5.35, 45.28], [-5.39, -2.93, 45.36], [-0.59, -7.78, 45.34], [1.07, -3.58, 44.72], [-3.73, -7.12, 44.7], [-3.87, -0.96, 43.72], [2.74, -5.35, 43.63], [-4.91, -4.13, 42.83], [-0.12, -6.56, 42.82], [-5.76, -5.34, 42.64], [-8.16, -0.97, 42.35], [-7.31, -2.19, 42.16], [-2.52, -8.51, 42.17], [-4.44, -0.97, 41.36], [-6.26, -5.35, 41.26], [-6.12, -2.73, 40.3], [-1.32, -7.97, 40.3], [1.77, -3.29, 39.69], [-3.02, -7.41, 39.68], [-6.54, -0.97, 39.69], [-4.15, -5.35, 38.44], [-5.42, -3.02, 38.45], [-0.63, -7.68, 38.45], [1.08, -3.58, 37.83], [-3.72, -7.12, 37.83], [-3.87, -0.96, 36.86], [2.74, -5.35, 36.77], [-4.91, -4.13, 35.97], [-0.12, -6.56, 35.96], [-5.76, -5.34, 35.78], [-8.16, -0.97, 35.5], [-7.31, -2.19, 35.3], [-2.52, -8.51, 35.31], [-4.44, -0.97, 34.5], [-6.28, -5.34, 34.41], [-6.1, -2.71, 33.41], [-1.35, -7.94, 33.48], [-7.75, -3.36, 32.71], [-3.02, -7.31, 32.85], [-6.65, -0.94, 32.86], [-4.25, -5.33, 31.58], [-5.32, -2.82, 31.56], [-0.62, -7.75, 31.61], [1.09, -3.57, 30.86], [-3.74, -7.11, 30.97], [2.68, -5.4, 29.99], [-5.03, -4.11, 29.22], [-0.19, -6.54, 29.22], [-5.79, -5.36, 29.02], [-6.22, -5.48, 27.65]], "relaxed_positions_A": [[4.54, -8.57, 7.21], [0.14, -3.13, 8.49], [-2.34, -3.41, 7.3], [4.35, -7.99, 8.72], [-1.7, -3.61, 8.78], [-5.97, -4.31, 9.3], [-0.98, -5.08, 9.33], [-4.67, -6.45, 9.3], [-1.74, -2.35, 9.94], [1.38, -4.39, 10.2], [-3.34, -4.29, 9.74], [0.01, -5.33, 10.84], [-4.83, -5.07, 10.47], [-1.38, -6.22, 11.36], [-8.62, -1.73, 11.26], [-5.25, -3.81, 11.66], [-0.52, -3.84, 11.69], [-3.79, -5.88, 11.81], [-1.45, -1.5, 12.21], [-2.43, -6.78, 12.66], [0.03, -2.39, 12.67], [-3.35, -3.3, 13.26], [1.44, -3.3, 13.26], [-1.91, -5.36, 13.66], [0.48, -0.97, 13.66], [-3.35, -7.42, 14.06], [-0.96, -3.03, 14.06], [-4.8, -8.32, 14.64], [-2.4, -3.93, 14.64], [0.96, -4.83, 15.23], [-3.84, -4.83, 15.23], [-2.88, -2.51, 15.63], [-5.28, -6.89, 15.63], [-1.44, -4.57, 16.03], [-6.24, -4.57, 16.03], [0.0, -5.47, 16.61], [-4.8, -5.47, 16.61], [-0.96, -1.99, 17.2], [-3.35, -6.37, 17.2], [0.48, -4.05, 17.6], [-4.31, -4.05, 17.6], [-0.96, -6.11, 18.0], [-5.75, -6.11, 18.0], [-2.4, -7.01, 18.58], [0.0, -2.62, 18.58], [-3.84, -7.91, 19.17], [-1.44, -3.52, 19.17], [-0.48, -1.2, 19.57], [-2.88, -5.58, 19.57], [0.96, -3.26, 19.97], [-3.84, -3.26, 19.97], [-4.8, -8.54, 20.55], [-2.4, -4.16, 20.55], [-5.75, -5.06, 21.14], [-0.96, -5.06, 21.14], [-4.31, -7.12, 21.54], [-1.91, -2.74, 21.54], [1.43, -4.79, 21.94], [-3.35, -4.8, 21.94], [-0.01, -5.7, 22.54], [-4.8, -5.7, 22.5], [-1.43, -6.63, 23.18], [0.95, -2.17, 23.09], [-5.3, -4.27, 23.48], [-0.48, -4.27, 23.53], [-3.88, -6.34, 23.88], [-1.43, -1.95, 23.92], [-2.47, -7.22, 24.55], [0.04, -2.81, 24.49], [-3.39, -3.79, 25.13], [1.48, -3.64, 25.04], [-2.01, -5.74, 25.43], [0.51, -1.4, 25.51], [-3.46, -7.76, 25.92], [-0.89, -3.41, 25.92], [2.25, -4.43, 26.49], [-2.28, -4.29, 26.44], [-1.55, -0.62, 27.1], [-3.01, -3.33, 27.6], [-8.82, -0.11, 28.04], [2.14, -4.18, 7.21], [2.53, -7.51, 8.49], [0.05, -7.8, 7.3], [1.95, -3.61, 8.72], [0.7, -8.0, 8.78], [-3.57, -8.7, 9.3], [-3.38, -0.69, 9.33], [-7.07, -2.06, 9.3], [0.66, -6.74, 9.94], [-1.02, -0.01, 10.2], [-0.94, -8.67, 9.74], [-2.39, -0.95, 10.84], [-7.22, -0.69, 10.47], [-3.78, -1.84, 11.36], [-6.23, -6.11, 11.26], [-2.86, -8.2, 11.66], [1.88, -8.23, 11.69], [-6.19, -1.5, 11.81], [0.95, -5.88, 12.21], [-4.83, -2.39, 12.66], [2.43, -6.78, 12.67], [-0.96, -7.68, 13.26], [3.84, -7.68, 13.26], [-4.31, -0.97, 13.66], [2.88, -5.36, 13.66], [-5.75, -3.03, 14.06], [1.44, -7.42, 14.06], [-7.19, -3.93, 14.64], [0.0, -8.32, 14.64], [-1.44, -0.45, 15.23], [-6.24, -0.45, 15.23], [-0.48, -6.89, 15.63], [-7.68, -2.51, 15.63], [-3.84, -0.19, 16.03], [-8.63, -0.19, 16.03], [-2.4, -1.09, 16.61], [-7.19, -1.09, 16.61], [1.44, -6.37, 17.2], [-5.75, -1.99, 17.2], [2.88, -8.43, 17.6], [-1.91, -8.43, 17.6], [-3.35, -1.72, 18.0], [-8.15, -1.72, 18.0], [-4.8, -2.62, 18.58], [2.4, -7.01, 18.58], [-6.24, -3.52, 19.17], [0.96, -7.91, 19.17], [1.91, -5.58, 19.57], [-5.28, -1.2, 19.57], [3.35, -7.64, 19.97], [-1.44, -7.64, 19.97], [-7.19, -4.16, 20.55], [0.0, -8.54, 20.55], [-8.15, -0.68, 21.14], [-3.35, -0.68, 21.14], [-6.71, -2.74, 21.54], [0.48, -7.12, 21.54], [-0.96, -0.41, 21.94], [-5.75, -0.4, 21.94], [-2.4, -1.32, 22.54], [-7.19, -1.31, 22.53], [-3.83, -2.22, 23.18], [3.35, -6.64, 23.02], [-2.85, -8.66, 23.57], [1.93, -8.67, 23.57], [-6.22, -1.93, 23.92], [0.95, -6.38, 23.89], [-4.85, -2.91, 24.53], [2.46, -7.18, 24.47], [-1.05, -8.1, 25.36], [3.88, -8.01, 25.15], [-4.31, -1.48, 25.55], [2.9, -5.69, 25.28], [-5.79, -3.5, 25.91], [1.5, -7.78, 25.9], [-0.04, -0.09, 26.55], [0.2, -8.77, 26.35], [0.86, -5.39, 26.78], [-4.9, -0.19, 27.94], [-7.56, -3.27, 27.73], [-8.84, -0.99, 50.31], [-3.42, -0.99, 49.04], [-2.54, -2.21, 48.86], [2.25, -8.54, 48.85], [0.4, -1.0, 47.89], [-1.28, -2.73, 47.14], [3.51, -8.04, 47.12], [-2.92, -3.48, 46.49], [1.88, -7.29, 46.47], [-1.81, -1.0, 46.46], [0.59, -5.38, 45.2], [-0.53, -2.96, 45.28], [4.26, -7.82, 45.26], [-3.67, -3.61, 44.64], [1.12, -7.15, 44.62], [-8.61, -0.99, 43.64], [-2.0, -5.38, 43.55], [-0.06, -4.16, 42.74], [-4.86, -6.59, 42.74], [-0.91, -5.38, 42.56], [-3.3, -1.0, 42.27], [-2.46, -2.23, 42.08], [2.33, -8.55, 42.08], [0.41, -1.0, 41.28], [-1.41, -5.38, 41.18], [-1.27, -2.77, 40.22], [3.53, -8.0, 40.22], [-2.97, -3.32, 39.61], [1.83, -7.44, 39.6], [-1.69, -1.0, 39.61], [0.7, -5.38, 38.36], [-0.57, -3.05, 38.37], [4.22, -7.71, 38.37], [-3.66, -3.61, 37.75], [1.13, -7.15, 37.75], [-8.61, -0.99, 36.78], [-2.0, -5.38, 36.69], [-0.06, -4.16, 35.89], [-4.86, -6.59, 35.88], [-0.91, -5.38, 35.7], [-3.3, -1.0, 35.41], [-2.46, -2.23, 35.22], [2.33, -8.55, 35.23], [0.41, -1.0, 34.42], [-1.42, -5.37, 34.32], [-1.22, -2.75, 33.33], [3.52, -7.98, 33.36], [-2.86, -3.42, 32.67], [1.85, -7.35, 32.72], [-1.77, -0.98, 32.78], [0.64, -5.34, 31.47], [-0.45, -2.86, 31.48], [4.26, -7.8, 31.52], [-3.63, -3.64, 30.84], [1.11, -7.12, 30.88], [-2.01, -5.41, 30.16], [-0.28, -4.11, 29.1], [-4.84, -6.56, 29.18], [-1.03, -5.38, 29.03], [-1.75, -5.51, 27.76], [-4.05, -0.99, 50.31], [-8.21, -0.99, 49.04], [-7.34, -2.21, 48.86], [-2.55, -8.54, 48.85], [-4.4, -1.0, 47.89], [-6.08, -2.73, 47.14], [-1.28, -8.04, 47.12], [1.88, -3.48, 46.49], [-2.92, -7.29, 46.47], [-6.6, -1.0, 46.46], [-4.2, -5.38, 45.2], [-5.33, -2.96, 45.28], [-0.54, -7.82, 45.26], [1.13, -3.61, 44.64], [-3.67, -7.15, 44.62], [-3.81, -0.99, 43.64], [2.8, -5.38, 43.55], [-4.85, -4.16, 42.74], [-0.06, -6.59, 42.74], [-5.71, -5.38, 42.56], [-8.1, -1.0, 42.27], [-7.26, -2.23, 42.08], [-2.47, -8.55, 42.08], [-4.39, -1.0, 41.28], [-6.21, -5.38, 41.18], [-6.06, -2.77, 40.22], [-1.27, -8.0, 40.22], [1.83, -3.32, 39.61], [-2.97, -7.44, 39.6], [-6.49, -1.0, 39.61], [-4.09, -5.38, 38.36], [-5.37, -3.05, 38.37], [-0.57, -7.71, 38.37], [1.13, -3.61, 37.75], [-3.67, -7.15, 37.75], [-3.81, -0.99, 36.78], [2.8, -5.38, 36.69], [-4.85, -4.16, 35.89], [-0.06, -6.59, 35.88], [-5.71, -5.38, 35.7], [-8.1, -1.0, 35.41], [-7.26, -2.23, 35.22], [-2.47, -8.55, 35.23], [-4.39, -1.0, 34.42], [-6.21, -5.37, 34.32], [-6.02, -2.74, 33.32], [-1.28, -7.98, 33.38], [-7.66, -3.39, 32.61], [-2.95, -7.35, 32.75], [-6.56, -0.98, 32.78], [-4.18, -5.36, 31.51], [-5.22, -2.85, 31.5], [-0.55, -7.78, 31.53], [1.15, -3.61, 30.78], [-3.67, -7.13, 30.89], [2.75, -5.43, 29.98], [-4.99, -4.12, 29.17], [-0.14, -6.56, 29.15], [-5.74, -5.39, 28.97], [-6.21, -5.52, 27.61]], "largest_force_eV_per_A": 0.088}, "notes_on_the_results": {"warnings": ["The interface has rearranged, moving an atom of F in AlF₃ by 2.2 Å. The work includes that, and another search could end elsewhere."]}, "run_times": ["structure search with the learned potential PET-MAD and D3 (280 atoms): 1,344 s on 16 vCPUs (AMD EPYC).", "r²SCAN+rVV10 potentials and edges of a bulk crystal in our DFT code, 2 runs (8 to 20 atoms): 8 to 9 s each on 16 vCPUs (AMD EPYC).", "HSE06 band edges of a bulk crystal in our DFT code, 2 runs (8 to 20 atoms): 10 to 12 s each on 16 vCPUs (Intel Xeon).", "r²SCAN+rVV10 relaxation of a slab in our DFT code, 3 runs (120 to 280 atoms): 114 to 1,927 s each on 16 vCPUs (AMD EPYC, Intel Xeon).", "r²SCAN+rVV10 single point of a slab in our DFT code (280 atoms): 364 s on 60 vCPUs (AMD EPYC).", "r²SCAN+rVV10 single point of a slab in our DFT code, 2 runs (120 to 160 atoms): 193 to 290 s each on 16 vCPUs (AMD EPYC, Intel Xeon)."]}